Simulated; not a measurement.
{"formula": "FrPdPo", "space_group": "C2/m", "property": "plasma frequency and Fermi velocity", "method": {"name": "r²SCAN+rVV10", "program": "The DFT code and BoltzTraP2 26.3.1", "known_error": "In our tests on 28 metals, its plasma frequencies missed the measured ones by 13% in the median and were mostly too high, most of all in the magnets Fe and FeSn, at 1.7 and 2.6 times the measured."}, "notes": ["BoltzTraP2 interpolated the bands from 3682 irreducible k-points. The sums over the Fermi surface are at 300 K, without spin–orbit coupling. The plasma frequency is Drude's, unscreened. All electrons are taken to have one mean free path λ, which isn't calculated. Correlations that make electrons heavier are left out.", "The remaining notes are on the crystal's structure and ground state.", "Nearly all the compounds of Fr and Po from which the hull is built are copies of like elements' compounds, so a missing competing phase is likelier than usual."], "caution": "Some of these results are doubtful; see the notes after them.", "values": {"plasma_frequency_eV": 2.88, "rms_fermi_velocity_1e5_m_per_s": 5.85, "resistivity_times_mean_free_path_1e-16_ohm_m2": 35.1, "lowest_plasma_frequency_eV": 0.33, "highest_plasma_frequency_eV": 3.85, "resistivity_times_mean_free_path_along_best_axis_1e-16_ohm_m2": 20.2, "resistivity_times_mean_free_path_along_worst_axis_1e-16_ohm_m2": null}, "structure": {"cell": {"a": 14.652, "b": 4.7, "c": 6.945, "beta": 110.22}, "sites": [["Fr", "4i", 0.1132, 0, 0.2888], ["Pd", "4i", 0.2102, 0, 0.8969], ["Po", "4i", 0.3822, 0, 0.2312]], "relaxed_in": "r²SCAN+rVV10", "starting_structure": "a guess, made by putting other elements into another crystal's structure, with its cell estimated from like compounds, by learned potentials and a fit to DFT's volumes"}, "ground_state": {"method": "r²SCAN+rVV10", "program": "dft", "energy_above_hull_meV_per_atom": 33, "magnetic_order": "none"}, "notes_on_the_results": {"notes": ["The plasma frequency is 3.85 eV along b, 3.15 at 25° from [101] and 0.33 at 16° from [10−1], with a root mean square of 2.88. On their own k-mesh, these sums have 0.35 states per eV and atom at the Fermi level.", "The resistivity times λ is 20.2 × 10⁻¹⁶ Ω m² along b, 28.2 at 25° from [101] and 2500 at 16° from [10−1], with a harmonic mean of 35.1. A product of over 999 isn't given as a value, since it is only rough, and the k-mesh's noise can make it far too low.", "The remaining notes are on the crystal's structure and ground state.", "The crystal's relaxation began in space group P-1 with 6 atoms in the primitive cell, and ended within 0.03 Å of the higher symmetry of space group C2/m."]}, "run_times": {"this_property": ["r²SCAN+rVV10 single point with band energies, 8 runs (6 atoms, 210 k-points): from 18 s to 76 s (both of those: bands at 320 k-points) on 16 vCPUs, summing to 5.8 min.", "BoltzTraP2, band interpolation and Boltzmann transport, 3 runs (6 atoms, 3 bands): from 3 s (182 irreducible k-points) to 15 s (1,431 irreducible k-points) on 4 vCPUs (Intel Xeon), summing to 22 s.", "BoltzTraP2, band interpolation and Boltzmann transport (6 atoms, 3 bands, 3,682 irreducible k-points): 40 s on 32 vCPUs (AMD EPYC).", "Together these used 1.9 vCPU-hours."]}}